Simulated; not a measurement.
{"series": "Adsorption of the compounds MMe3 on bare α-Al₂O₃(0001), beyond DFT", "what_changes": "the central atom M", "about": "These values are gathered from the members' own records, and the series may have further members that aren't given here. A pair of members is compared in the methods that have both. The methods disagree on it if two put it in opposite orders, each by more than any stated margin, and it's otherwise too close to tell if one is within that margin. Signs are counted likewise. A percentage is null where the mean size is within the margin. Agreement between methods doesn't show that they're right.", "quantities": [{"quantity": "adsorption energy, in eV", "methods_and_checks": ["Plane-wave PAW DFT, with one adsorbate in a periodic slab's cell. A learned potential proposed the poses, r²SCAN+rVV10 relaxed the best, and the other functionals took its lowest structure, which they relaxed again on metals and left as it was elsewhere, so another form may be lower in them. Each value is for the lowest structure found in which the adsorbate stays whole, counted from the clean slab and the free adsorbate, and is negative for binding. A member that reacted in every start, or in effect in its lowest structure, is missing. Reactions weren't searched for and no barrier was calculated, so a member with no remark on a lower product may be only metastable too. Members can also differ in their cell, as each one's coverage shows, and unlike surfaces in their slab's thickness and in how fully they're ended. The methods beyond DFT are single points on r²SCAN+rVV10's structures. The RPA takes the whole slab and PBEsol's orbitals, and rSE adds renormalised single excitations. A CCSD(T)-corrected value is RPA+rSE's on the slab, or failing that r²SCAN+rVV10's, plus CCSD(T)'s difference from it on a capped cluster."], "members": [{"member": "AlMe3", "note": "0.7 per nm²; Al bonded to the surface's O at 1.91 Å; counted from the monomer, though its vapour can be largely dimers; the search also met a lower product of a reaction, at -4.42 eV in r²SCAN+rVV10; in r²SCAN+rVV10 its class is unchecked against measurements; in RPA+rSE its class is unchecked against measurements", "RPA+rSE": -3.6, "RPA": -3.43, "r²SCAN+rVV10": -3.96, "rev-vdW-DF2": -3.52, "RPBE-D3": -3.42, "HSE06-D3": -4.04, "ωB97M-V": -3.85}, {"member": "GaMe3", "note": "0.7 per nm²; Ga bonded to the surface's O at 2.00 Å; the search also met a lower product of a reaction, at -3.02 eV in r²SCAN+rVV10; in r²SCAN+rVV10 its class is unchecked against measurements; in RPA+rSE its class is unchecked against measurements", "RPA+rSE": -1.66, "RPA": -1.38, "r²SCAN+rVV10": -1.8, "rev-vdW-DF2": -1.49, "RPBE-D3": -1.41, "HSE06-D3": -1.85, "ωB97M-V": -1.76}], "agreement": {"margin": 0.05, "all methods": {"on_each_member's_sign": {"agree": 2, "disagree": 0}, "on_each_pair's_order": {"agree": 1, "disagree": 0}}, "RPA against RPA+rSE": {"on_each_member's_sign": {"agree": 2, "disagree": 0}, "on_each_pair's_order": {"agree": 1, "disagree": 0}, "mean_difference": 0.225, "mean_absolute_difference_as_percent_of_the_mean_size": 8.6, "mean_absolute_difference_in_changes_between_members_as_percent_of_their_mean_size": 5.7}, "r²SCAN+rVV10 against RPA+rSE": {"on_each_member's_sign": {"agree": 2, "disagree": 0}, "on_each_pair's_order": {"agree": 1, "disagree": 0}, "mean_difference": -0.25, "mean_absolute_difference_as_percent_of_the_mean_size": 9.5, "mean_absolute_difference_in_changes_between_members_as_percent_of_their_mean_size": 11.3}, "rev-vdW-DF2 against RPA+rSE": {"on_each_member's_sign": {"agree": 2, "disagree": 0}, "on_each_pair's_order": {"agree": 1, "disagree": 0}, "mean_difference": 0.125, "mean_absolute_difference_as_percent_of_the_mean_size": 4.8, "mean_absolute_difference_in_changes_between_members_as_percent_of_their_mean_size": 4.6}, "RPBE-D3 against RPA+rSE": {"on_each_member's_sign": {"agree": 2, "disagree": 0}, "on_each_pair's_order": {"agree": 1, "disagree": 0}, "mean_difference": 0.215, "mean_absolute_difference_as_percent_of_the_mean_size": 8.2, "mean_absolute_difference_in_changes_between_members_as_percent_of_their_mean_size": 3.6}, "HSE06-D3 against RPA+rSE": {"on_each_member's_sign": {"agree": 2, "disagree": 0}, "on_each_pair's_order": {"agree": 1, "disagree": 0}, "mean_difference": -0.315, "mean_absolute_difference_as_percent_of_the_mean_size": 12.0, "mean_absolute_difference_in_changes_between_members_as_percent_of_their_mean_size": 12.9}, "ωB97M-V against RPA+rSE": {"on_each_member's_sign": {"agree": 2, "disagree": 0}, "on_each_pair's_order": {"agree": 1, "disagree": 0}, "mean_difference": -0.175, "mean_absolute_difference_as_percent_of_the_mean_size": 6.7, "mean_absolute_difference_in_changes_between_members_as_percent_of_their_mean_size": 7.7}}}]}